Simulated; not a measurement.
{"formula": "SrSi(AsO4)2", "space_group": "C2/m", "property": "effective masses", "method": {"name": "r²SCAN without spin–orbit coupling or phonons, as the bare bands' conductivity masses, averaged over each edge's carriers at 300 K", "program": "The DFT code and BoltzTraP2 26.3.1", "known_error": "In our tests against HSE06 with spin–orbit coupling, r²SCAN's mean masses were 8% off for the electrons of 12 semiconductors and 13% off for the holes of nine, which were mostly too light."}, "notes": ["A carrier's mass is the harmonic mean over directions.", "The distance to the next band is the least at one k-point, among the states within 0.1 eV of the edge.", "Coordinates of k are in the reciprocal axes of the conventional cell.", "The remaining notes are on the crystal's structure and ground state.", "The gap in r²SCAN is typically 20 to 30% too narrow, by our tests."], "structure": {"cell": {"a": 7.902, "b": 5.207, "c": 7.33, "beta": 93.94}, "sites": [["Sr", "2a", 0, 0, 0], ["Si", "2c", 0, 0, 0.5], ["As", "4i", 0.3672, 0, 0.6992], ["O", "4i", 0.2198, 0, 0.5239], ["O", "4i", 0.3104, 0, 0.9123], ["O", "8j", 0.0066, 0.2365, 0.3214]], "relaxed_in": "r²SCAN", "starting_structure": "a guess, made by putting other elements into a structure that a learned potential had relaxed, and scaling its cell"}, "values": {"electron_mass_mₑ": 0.48, "electron_masses_by_direction_mₑ": {"along b": 0.41, "at 12° from [101]": 0.51, "at 17° from [10−1]": 0.55}, "electron_density_of_states_mass_mₑ": 0.48, "effective_density_of_conduction_states_at_300_K_per_cm3": 8.3e+18, "conduction_bottom_at": "Γ", "distance_to_the_next_conduction_band_eV": 1.59, "hole_mass_mₑ": 2.1, "hole_masses_by_direction_mₑ": {"along b": 1.1, "at 14° from [10−1]": 2.0, "at 10° from [101]": 29}, "hole_density_of_states_mass_mₑ": 4.5, "effective_density_of_valence_states_at_300_K_per_cm3": 2.4e+20, "valence_top_at": "zone-boundary point k = (1, 0, 0)", "distance_to_the_next_valence_band_eV": 0.14}, "ground_state": {"method": "r²SCAN", "program": "dft", "energy_above_hull_meV_per_atom": 71, "magnetic_order": "none"}, "run_times": {"this_property": ["r²SCAN single point with band energies (12 atoms, 64 k-points, bands at 105 k-points): 19 s on 4 vCPUs (AMD EPYC).", "r²SCAN single point with band energies, 4 runs (12 atoms, 64 k-points): from 12 s (bands at 260 k-points) to 13 s (bands at 293 k-points) on 16 vCPUs (AMD EPYC), summing to 49 s.", "BoltzTraP2, band interpolation and Boltzmann transport (12 atoms, 3 bands, 618 irreducible k-points): 6 s on 4 vCPUs (AMD EPYC).", "Together these used 15 vCPU-minutes."]}}